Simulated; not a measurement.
{"property": "nucleation of a metal on a surface: a small cluster, flat against heaped", "metal": "Zn", "atoms": 4, "substrate": "bare monoclinic HfO₂(-111)", "series": ["Zn clusters on bare monoclinic HfO₂(-111), by the number of atoms", "Clusters of 4 atoms on bare monoclinic HfO₂(-111), by the metal", "Clusters of 4 Zn atoms, by the substrate"], "slab": "The slab was cut from the bulk crystal, with 3 trilayers, of which the lowest is held. Its back is bare and relaxed. Its cell has 108 atoms.", "method": "Plane-wave PAW DFT, with a dipole correction, a 2×2 k-mesh and 0.03 eV of Gaussian smearing, from which the energies are extrapolated to none. r²SCAN+rVV10 (cutoff 570 eV) chose the structures. PBEsol (510 eV) and rev-vdW-DF2 (510 eV) relaxed those again wherever they give a value, with no wider search. All are on r²SCAN+rVV10's lattice. HSE06+D3(BJ) (510 eV) gives single points on r²SCAN+rVV10's structures. In the DFT code each final energy had a search for lower electronic states with collinear spins, which doesn't try every magnetic order. There is no spin–orbit, zero-point or thermal term, and no vibrations were calculated. The free atom is in each method's lowest state, which needn't be the real atom's.", "search": "The learned potentials PET-MAD-S v1.6.0 and PET-OMat-S v1.0.0 (with D3) and a third one relaxed 490 random, grown and altered starts, and any that split or came within 4.3 Å of its periodic image was dropped. r²SCAN+rVV10 at 450 eV on a 1×1 k-mesh shifted off Γ began to relax 24 of their low structures, and went on with 8, of which 4 had the full settings. A potential also chose some of the relaxations' steps, but every structure here ends on DFT's own forces (at most 0.06 eV/Å, or 0.08 in the other relaxed methods).", "definitions": "A cluster is heaped if an atom sits on top of others, or stands over 1.2 Å above one and clearly further from the slab, so an upright one counts. Any other is called flat, and can be tilted, puckered or even three-dimensional. Either may be a saddle. One under which a bond of the slab has parted counts apart, as reacted. Reactions, alloying and defects weren't searched for. But for their difference, the energies are of the lower of flat and heaped, and a positive binding is a gain.", "known_errors": "This method missed our own marks against measurements. In r²SCAN+rVV10, dimers' binding on metals had a median error of 47% (0.09 eV; always guessing the measured median gives 34%), too strong in 6 of 14, with the right sign in 10 of 11 changes over 0.1 eV. Lone atoms' binding, nearly all on metals, had a median error of 26% (0.53 eV; always guessing the measured median gives 15%), too strong in 21 of 26, with the right sign in 48 of 62 changes over 0.1 eV. Whether the flat cluster of six is the lower gave the observed wetting in 50 of 59 pairs, and wrongly said 'wets' in 9 and 'does not wet' in 0, while guessing that metals alone are wetted gets 50. No nitride, silica or passivated face was among these. A search of twice the effort from another seed, on 25 random pairs of this sort, ended over 0.1 eV lower for 8 of 129 structures and as much higher for 1 (by at most 1.2 eV, or 11% of that one's binding against free atoms). It found 6 forms that the first hadn't, and missed 3. With a denser mesh (and a metal one layer thicker) or a wider sheet, the binding per atom of 12 clusters of four against free atoms moved by at most 0.09 eV (2%). Heaped less flat moved by at most 0.11 eV (10% of its mean size), but for one case whose new search missed the lowest heap, by 2.0 eV.", "energies_eV": {"heaped less flat, for the whole cluster (positive if flat is lower)": {"r²SCAN+rVV10": 0.01, "PBEsol": -0.07, "rev-vdW-DF2": 0.0, "HSE06+D3(BJ)": 0.0}, "binding per atom, against lone adatoms": {"r²SCAN+rVV10": 0.25, "PBEsol": 0.29, "rev-vdW-DF2": 0.14, "HSE06+D3(BJ)": 0.2}, "binding of the last atom, against a lone adatom": {"r²SCAN+rVV10": 0.26, "PBEsol": 0.38, "rev-vdW-DF2": 0.22}, "energy per atom over the bulk metal": {"r²SCAN+rVV10": 0.9, "PBEsol": 0.92, "rev-vdW-DF2": 0.71}, "binding per atom, against free atoms": {"r²SCAN+rVV10": 0.78, "PBEsol": 0.67, "rev-vdW-DF2": 0.39, "HSE06+D3(BJ)": 0.66}, "binding against two clusters, of 2 and 2 atoms": {"r²SCAN+rVV10": 0.73, "PBEsol": 0.78, "rev-vdW-DF2": 0.44, "HSE06+D3(BJ)": 0.68}}, "agreement_on_the_sign": {"heaped less flat, for the whole cluster (positive if flat is lower)": "too close to tell, as a value is within 0.05 eV of zero", "binding per atom, against lone adatoms": "all 4 methods agree"}, "structures_in_r²SCAN+rVV10": {"surface_cell_ang": [[11.87, 0.0], [-4.94, 11.03]], "flat": {"shape": "planar", "raised_atoms": 0, "distances_between_neighbours_ang": [2.41, 2.52, 2.55], "each_atom's_nearest_in_the_slab_ang": ["O 2.00", "O 2.84, Hf 2.97, O 3.11", "O 2.41", "O 1.94"], "heights_over_the_clean_slab's_highest_atom_but_H_ang": [1.41, 1.31, 1.27, 0.95], "largest_move_of_a_slab_atom_but_H_ang": 0.42, "bader_charge_e": 0.35, "atoms'_Hirshfeld_moments_muB": [0.0, 0.0, 0.0, 0.0], "moment_of_the_cell_muB": 0.0, "highest_filled_and_lowest_empty_level_on_the_mesh_from_the_vacuum_eV": [-4.29, -3.09], "binding_within_the_cluster_lifted_off_and_frozen_eV": 0.16, "binding_of_that_frozen_cluster_to_the_slab_eV": 2.98, "distance_to_its_periodic_image_ang": 6.5, "atoms_from_its_middle_ang": ["Zn 1.20 0.69 0.18", "Zn 2.71 -1.35 0.08", "Zn -1.14 1.28 0.03", "Zn -2.76 -0.62 -0.29"], "nearest_slab_atoms_ang": ["O -3.98 -1.84 -1.18", "O 2.21 1.72 -1.21", "O -0.32 0.71 -2.16", "O -4.32 0.64 -2.21", "O 2.07 -0.69 -2.61", "Hf -2.37 1.21 -2.64", "Hf 3.25 -2.49 -2.61", "O -2.01 -0.84 -3.18", "O -1.15 -2.85 -1.70", "O 1.32 -3.03 -2.15", "Hf 0.63 2.73 -2.13", "Hf -2.93 -2.77 -2.76"]}, "heaped": {"shape": "three-dimensional", "raised_atoms": 1, "distances_between_neighbours_ang": [2.38, 2.58, 2.58, 2.58, 2.59], "each_atom's_nearest_in_the_slab_ang": ["O 2.00", "O 4.28", "O 2.06", "O 2.91, Hf 2.99"], "heights_over_the_clean_slab's_highest_atom_but_H_ang": [1.1, 2.87, 1.04, 1.47], "largest_move_of_a_slab_atom_but_H_ang": 0.34, "bader_charge_e": 0.29, "atoms'_Hirshfeld_moments_muB": [0.0, 0.0, 0.0, 0.0], "moment_of_the_cell_muB": 0.0, "highest_filled_and_lowest_empty_level_on_the_mesh_from_the_vacuum_eV": [-4.57, -3.18], "binding_within_the_cluster_lifted_off_and_frozen_eV": 0.98, "binding_of_that_frozen_cluster_to_the_slab_eV": 2.14, "distance_to_its_periodic_image_ang": 8.6, "atoms_from_its_middle_ang": ["Zn -0.14 -1.90 -0.52", "Zn -0.57 -0.05 1.25", "Zn -0.63 1.77 -0.58", "Zn 1.35 0.17 -0.15"], "nearest_slab_atoms_ang": ["O -0.83 -3.46 -1.56", "O -0.28 3.53 -1.59", "O -0.38 1.28 -3.10", "O -1.19 -1.11 -2.85", "O 2.82 -1.01 -2.36", "Hf 0.81 -0.52 -3.01", "O -2.95 2.80 -2.18", "Hf -2.36 0.65 -2.77", "Hf 0.92 2.89 -3.15", "Hf -2.46 -2.73 -2.59", "O 1.19 -2.53 -3.56"]}}, "states_in_HSE06+D3(BJ)": {"flat": {"moment_of_the_cell_muB": 0.0, "highest_filled_and_lowest_empty_level_on_the_mesh_from_the_vacuum_eV": [-4.24, -2.78]}, "heaped": {"moment_of_the_cell_muB": 0.0, "highest_filled_and_lowest_empty_level_on_the_mesh_from_the_vacuum_eV": [-4.57, -2.81]}, "clean slab": {"band_edges_from_the_vacuum_on_a_2x2_mesh_through_Gamma_eV": [-7.52, -1.91]}, "D3's_part_of_heaped_less_flat_which_can_jump_with_coordination_eV": 0.13}, "lone_adatom": {"binding_against_the_free_atom_eV": {"r²SCAN+rVV10": 0.54, "PBEsol": 0.37, "rev-vdW-DF2": 0.26, "HSE06+D3(BJ)": 0.45}, "in_r²SCAN+rVV10": {"each_atom's_nearest_in_the_slab_ang": ["O 2.11"], "heights_over_the_clean_slab's_highest_atom_but_H_ang": [1.07], "largest_move_of_a_slab_atom_but_H_ang": 0.25, "bader_charge_e": 0.1, "atoms'_Hirshfeld_moments_muB": [0.0], "moment_of_the_cell_muB": 0.0, "highest_filled_and_lowest_empty_level_on_the_mesh_from_the_vacuum_eV": [-5.26, -2.43]}}, "free_atom's_unpaired_electrons": {"r²SCAN+rVV10": 0.0, "PBEsol": 0.0, "rev-vdW-DF2": 0.0, "HSE06+D3(BJ)": 0.0}, "bulk_metal_cohesive_energy_eV": {"r²SCAN+rVV10": 1.69, "PBEsol": 1.58, "rev-vdW-DF2": 1.1}, "clean_slab_in_r²SCAN+rVV10": {"band_edges_from_the_vacuum_on_a_2x2_mesh_through_Gamma_eV": [-6.84, -2.35]}, "other_runs": "Those of the lone adatom, the clean slab and the other references are in this pair's record of two atoms, and each smaller cluster's in its own.", "run_times": ["relaxations with a learned potential, and not DFT, 5 runs (112 atoms): 1 to 26 s each on one shared H100.", "search for a cluster's structures on the learned potential PET-MAD-S v1.6.0 (112 atoms): 1,762 s on 8 vCPUs (AMD EPYC).", "search for a cluster's structures on the learned potential PET-OMat-S v1.0.0 (112 atoms): 709 s on 8 vCPUs (AMD EPYC).", "r²SCAN+rVV10 points of a first look at a cluster, in the DFT code, 6 runs (112 atoms): 267 to 425 s each on 8 vCPUs (AMD EPYC 9755, Intel Xeon).", "r²SCAN+rVV10 points of a first look at a cluster (first steps chosen on PET-MAD-S v1.6.0, corrected to them), in the DFT code, 9 runs (112 atoms): 264 to 947 s each on 8 vCPUs (AMD EPYC, AMD EPYC 9755, Intel Xeon).", "r²SCAN+rVV10 points of a first look at a cluster (first steps chosen on PET-OMat-S v1.0.0, corrected to them), in the DFT code, 9 runs (112 atoms): 318 to 925 s each on 8 vCPUs (AMD EPYC 9755, Intel Xeon).", "r²SCAN+rVV10 points that relax a cluster, in the DFT code, 5 runs (112 atoms): 184 to 401 s each on 8 vCPUs (AMD EPYC, AMD EPYC 9755, Intel Xeon).", "r²SCAN+rVV10 points that relax a cluster (first steps chosen on PET-MAD-S v1.6.0, corrected to them), in the DFT code, 2 runs (112 atoms): 701 to 1,199 s each on 8 vCPUs (Intel Xeon).", "r²SCAN+rVV10 points that relax a cluster (first steps chosen on PET-OMat-S v1.0.0, corrected to them), in the DFT code (112 atoms): 162 s on 8 vCPUs (Intel Xeon).", "r²SCAN+rVV10 points that relax a cluster, with the search for lower states, in the DFT code, 4 runs (112 atoms): 1,336 to 1,591 s each on 16 vCPUs (AMD EPYC, AMD EPYC 9755, Intel Xeon, Intel Xeon 6975P-C).", "PBEsol points that relax a cluster, with the search for lower states, in the DFT code, 2 runs (112 atoms): 271 to 277 s each on 16 vCPUs (AMD EPYC, Intel Xeon).", "rev-vdW-DF2 points that relax a cluster, with the search for lower states, in the DFT code, 2 runs (112 atoms): 390 to 492 s each on 16 vCPUs (Intel Xeon).", "HSE06+D3(BJ) single point, with no result as it ran out of memory, 2 runs: 1,826 to 2,790 s each on 32 vCPUs (AMD EPYC, AMD EPYC 9755).", "HSE06+D3(BJ) single point of a cluster on its slab, with the search for lower states, in the DFT code, 2 runs (112 atoms): 105 to 107 s each on one H100.", "r²SCAN+rVV10 single points of a cluster lifted off its slab, with the search for lower states, in the DFT code, 2 runs (4 atoms): 71 to 116 s each on 8 vCPUs (AMD EPYC 9755)."]}